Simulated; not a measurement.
{"material": "R3m InGaZnO₄(11-20) on I-42d AgAlS₂(101)", "family": "junctions of semiconductors and insulators", "design": {"substrate": "AgAlS2", "film": "InGaZnO4", "fit": 1}, "method": "One abrupt interface between two stoichiometric slabs in vacuum, at 0 K, with the film strained to the substrate. Indices are on the axes of each space group's standard setting. Each crystal was relaxed beforehand in r²SCAN+rVV10 in VASP. The learned potential PET-MAD ranked its faces and endings, and with D3 chose the arrangement, and but for magnetic metals and some other magnets set the film's thinning and inner displacements and each slab's far face, which DFT holds as they are. r²SCAN+rVV10 in our DFT code (PAW, 480 eV, dipole correction) relaxed up to 6 Å on each side of the interface, and the same atoms of each slab alone, for up to three pairs of endings. The values are those of the pair with the highest work of separation less the cost of its two cuts, which is the potential's less what the bare slabs gain in DFT. Band edges are those of the unstrained bulk crystals in HSE06, plus any spin–orbit shift from r²SCAN in VASP, lined up by the atoms' potentials in each slab's middle, and followed to the interface along any field there.", "check_against_measurements": {"summary": "The valence offsets were compared with published measurements on 103 pairs, whatever face was measured, and the conduction offsets on 40, many of them derived from measured gaps. They were 0.91 and 0.93 eV off (root mean square). Half of the valence offsets were within 0.38 eV, but 19 missed by over 1 eV, and the worst by 3.9 eV. Sorted afterwards, those with a face that is said to be made neutral by a partly filled plane, or with a warning of a field, did no better than predicting no change, and those with a gap of over 6 eV were about 1.2 eV off. The work and the dipole are unchecked. About a fifth of the library was added after this comparison: most of its magnets, ordered alloys and semimetals, every crystal of over 24 atoms, and those with Pr, Nd or a noble gas.", "properties": {"valence offset": {"bar": "missed, with a mean error in a change of 0.92 eV, against a bar of 0.35 and 1.76 for predicting no change", "least_change_taken_as_resolved": "0.95 eV"}, "conduction offset": {"bar": "missed, with a mean error in a change of 0.70 eV, against a bar of 0.35 and 1.42 for predicting no change", "least_change_taken_as_resolved": "0.95 eV"}}}, "known_limit": "Our DFT code often warns that a k-mesh, which is shifted off Γ, lacks the crystal's symmetry. For 107 bulk crystals with that warning, the HSE06 gaps were within 0.1 eV of VASP's. Its effect on the slabs is untested.", "warnings": ["InGaZnO₄ is a small ordered cell, which stands for a crystal whose mixed atoms are usually disordered. Its gap and band edges may differ from a random one's by a few tenths of an eV.", "Nothing tests how far the two crystals would react in time, or whether this interface could be grown. Other faces, endings or oxygen contents can give very different values."], "caution": "Some of these results are doubtful; see the notes after them.", "substrate": {"formula": "AgAlS2", "space_group": "I-42d", "lattice_lengths_A": [5.707, 5.707, 10.278], "face": "(101)", "cells_in_the_ending": 1, "outer_planes_before_relaxing": "S, Al at 0.4 Å, S at 1.0 Å, Al at 1.7 Å", "on_the_relaxed_bare_face": "each element's outermost atom lies at a depth of 0.0 Å for S, 1.0 Å for Al and 2.8 Å for Ag", "hse06_gap_eV": 3.19, "r2scan_rvv10_gap_without_spin_orbit_coupling_eV": 2.51, "spin_orbit_coupling_included": true, "bare_ionisation_energy_eV": 6.98, "bare_electron_affinity_eV": 3.78}, "film": {"formula": "InGaZnO4", "space_group": "R3m", "lattice_lengths_A": [3.31, 3.31, 25.721], "face": "(11-20)", "cells_in_the_ending": 1, "outer_planes_before_relaxing": "InGaZnO₄, InGaZnO₄ at 1.7 Å", "on_the_relaxed_bare_face": "each element's outermost atom lies at a depth of 0.0 Å for O, 0.2 Å for In, 0.3 Å for Ga and 0.4 Å for Zn", "note": "The lattice lengths are the unstrained crystal's, and the bare levels the strained film's.", "hse06_gap_eV": 2.99, "r2scan_rvv10_gap_without_spin_orbit_coupling_eV": 1.71, "spin_orbit_coupling_included": true, "bare_ionisation_energy_eV": 7.16, "bare_electron_affinity_eV": 4.18}, "fit": "2 cells of InGaZnO₄(11-20) on 3 of AgAlS₂(101), with [1-100] along [010], in 100.6 Å² and 250 atoms; the film is strained by +4.5% and −2.0% in the plane and −0.7% along its normal", "values": {"valence_offset_eV": -1.78, "conduction_offset_eV": -1.99, "work_of_separation_J_per_m2": 1.28, "shortest_distance_across_A": 1.72, "interface_dipole_eV": -1.6, "alignment": "staggered (type II), with the lower conduction edge in InGaZnO₄ and the higher valence edge in AgAlS₂"}, "standard_errors": {}, "definitions": {"valence_offset_eV": "The film's valence edge less the substrate's.", "conduction_offset_eV": "The film's conduction edge less the substrate's.", "work_of_separation_J_per_m2": "The energy to part the interface into two relaxed slabs, with the film still strained.", "shortest_distance_across_A": "The shortest distance between an atom of the substrate and one of the film.", "interface_dipole_eV": "How far joining raises the film's levels against the substrate's, from where a common vacuum level puts them."}, "search": ["the learned potential PET-MAD, with D3's dispersion, relaxed 64 placings of 2 pairs of endings, and has a work of separation of 1.28 J/m² for this one", "AgAlS₂ ends, before relaxing and in one cell of its face, in S, Al at 0.4 Å, S at 1.0 Å, Al at 1.7 Å", "InGaZnO₄ ends, before relaxing and in one cell of its face, in InGaZnO₄, InGaZnO₄ at 1.7 Å"], "other_endings": ["in the same DFT with AgAlS₂ ending in Ag, S at 0.6 Å, Ag at 1.2 Å, S at 2.1 Å, which ranks 0.65 J/m² behind: valence offset −1.09 eV, conduction offset −1.30 eV, dipole −0.56 eV and work of separation 0.63 J/m², with a bare ionisation energy of 6.63 eV for AgAlS₂ and O–Ag nearest across (its joined cell's furthest atom, of Ag, moved 1.55 Å; less sure, for a rearranged joined cell)"], "bonding": "shortest distance across 1.72 Å (O–Al, the film's atom first); contacts within 1.17 times their covalent radii and 0.7 Å of both atoms' shortest: O–Al 3.0 per nm² at 1.72–1.78 Å, Zn–S 2.0 per nm² at 2.40–2.49 Å, In–S 2.0 per nm² at 2.49–2.68 Å", "structure": {"cell_A": [[5.708, 0.0, 0.0], [-2.854, 17.634, 0.0], [0.0, 0.0, 50.4]], "symbols": "Ag S Ag S Al S Al S Ag S Ag S Al S Al S Ag S Ag S Al S Al S Ag S Ag S Al S Al S Ag S Ag S Al S Al S Ag S Ag S Al S Al S Ag S Ag S Al S Al S Ag S Ag S Al S Al S Ag S Ag S Al S Al S Ag S Ag S Al S Al S Ag S Ag S Al S Al S Ag S Ag S Al S Al S Zn In Ga O O O O Zn In Ga O O O O Zn In Ga O O O O Zn In Ga O O O O Zn In Ga O O O O Zn In Ga O O O O Zn In Ga O O O O Zn In Ga O O O O Zn In Ga O O O O Zn In Ga O O O O Zn In Ga O O O O Zn In Ga O O O O Zn In Ga O O O O Zn In Ga O O O O Zn In Ga O O O O Zn In Ga O O O O Zn In Ga O O O O Zn In Ga O O O O Zn In Ga O O O O Zn In Ga O O O O Zn In Ga O O O O Zn In Ga O O O O", "substrate_atoms": 96, "positions_from_the_learned_potential_A": [[0.2, 12.91, 7.17], [2.0, 14.33, 6.69], [0.3, 15.64, 7.95], [-1.55, 12.04, 8.49], [2.78, 13.86, 8.71], [-1.7, 15.64, 9.43], [2.86, 17.47, 10.08], [1.43, 13.29, 10.47], [-0.02, 15.21, 11.31], [1.68, 17.02, 11.94], [2.85, 12.95, 12.57], [-1.43, 14.89, 13.41], [2.85, 16.58, 13.81], [1.18, 12.52, 14.44], [-0.0, 14.34, 15.06], [1.43, 16.03, 15.47], [2.85, 12.09, 16.31], [-1.18, 13.91, 16.93], [2.85, 15.72, 17.56], [1.43, 11.78, 18.4], [0.0, 13.48, 18.8], [1.18, 15.29, 19.43], [0.0, 17.11, 20.05], [-1.53, 13.01, 20.37], [2.75, 14.92, 21.44], [-1.18, 16.67, 21.92], [-0.13, 12.61, 22.37], [1.27, 14.41, 23.43], [-0.11, 16.15, 23.89], [-1.57, 12.07, 24.32], [2.86, 13.77, 24.92], [-1.77, 15.69, 25.31], [0.2, 1.15, 7.17], [2.0, 2.58, 6.69], [0.3, 3.89, 7.95], [4.16, 0.29, 8.49], [2.78, 2.11, 8.71], [4.01, 3.88, 9.43], [2.86, 5.72, 10.08], [1.43, 1.53, 10.47], [-0.02, 3.45, 11.31], [1.68, 5.26, 11.94], [2.85, 1.2, 12.57], [4.28, 3.14, 13.41], [2.85, 4.83, 13.81], [1.18, 0.77, 14.44], [0.0, 2.58, 15.06], [1.43, 4.28, 15.47], [2.85, 0.34, 16.31], [4.53, 2.15, 16.93], [2.85, 3.97, 17.56], [1.43, 0.03, 18.4], [0.0, 1.72, 18.8], [1.18, 3.54, 19.43], [-0.0, 5.35, 20.05], [4.28, 1.19, 20.47], [2.83, 3.11, 21.41], [4.59, 4.94, 21.99], [-0.05, 0.77, 22.64], [1.4, 2.78, 23.52], [0.07, 4.57, 23.88], [3.97, 0.31, 24.48], [2.88, 2.17, 25.12], [4.24, 3.98, 25.43], [3.05, 7.03, 7.17], [-0.85, 8.45, 6.69], [3.15, 9.77, 7.95], [1.3, 6.16, 8.49], [-0.08, 7.99, 8.71], [1.15, 9.76, 9.43], [0.0, 11.6, 10.08], [4.29, 7.41, 10.47], [2.83, 9.33, 11.31], [-1.18, 11.14, 11.94], [-0.0, 7.08, 12.57], [1.43, 9.01, 13.41], [0.0, 10.71, 13.81], [4.03, 6.64, 14.44], [2.85, 8.46, 15.06], [-1.43, 10.15, 15.47], [-0.0, 6.21, 16.31], [1.68, 8.03, 16.93], [-0.0, 9.85, 17.56], [4.28, 5.91, 18.4], [2.85, 7.6, 18.8], [4.03, 9.42, 19.43], [2.85, 11.23, 20.05], [1.5, 6.96, 20.49], [0.19, 8.99, 21.1], [1.64, 10.87, 21.85], [2.76, 6.62, 22.78], [4.22, 8.68, 22.97], [2.88, 10.37, 23.67], [1.12, 6.42, 24.71], [-0.24, 8.3, 24.77], [1.32, 9.98, 25.22], [2.36, 14.83, 43.33], [1.08, 11.61, 43.47], [-0.5, 8.95, 43.44], [1.33, 9.28, 43.59], [-0.6, 7.1, 43.63], [-0.83, 10.8, 43.71], [2.64, 12.99, 43.61], [-0.19, 15.15, 42.05], [-1.78, 12.03, 42.08], [2.19, 8.91, 41.99], [4.06, 8.9, 41.91], [2.17, 6.89, 42.08], [2.16, 10.91, 41.76], [0.06, 13.12, 42.08], [2.7, 15.16, 40.32], [1.09, 12.12, 40.32], [-0.68, 8.96, 40.32], [1.21, 8.84, 40.34], [-0.65, 6.9, 40.37], [-0.74, 10.96, 40.36], [2.98, 13.18, 40.35], [-0.12, 15.15, 38.71], [-1.77, 12.04, 38.71], [2.17, 8.95, 38.71], [4.07, 8.94, 38.71], [2.25, 6.94, 38.71], [2.07, 10.94, 38.71], [0.1, 13.15, 38.71], [2.73, 15.15, 37.06], [1.09, 12.04, 37.06], [-0.69, 8.95, 37.06], [1.21, 8.94, 37.06], [-0.61, 6.94, 37.06], [-0.78, 10.94, 37.06], [2.95, 13.15, 37.06], [-0.12, 15.15, 35.42], [-1.77, 12.04, 35.42], [2.17, 8.95, 35.42], [4.07, 8.94, 35.42], [2.25, 6.94, 35.42], [2.07, 10.94, 35.42], [0.1, 13.15, 35.42], [2.73, 15.15, 33.78], [1.09, 12.04, 33.78], [-0.69, 8.95, 33.78], [1.21, 8.94, 33.78], [-0.61, 6.94, 33.78], [-0.78, 10.94, 33.78], [2.95, 13.15, 33.78], [-0.12, 15.15, 32.13], [-1.77, 12.04, 32.13], [2.17, 8.95, 32.13], [4.07, 8.94, 32.13], [2.25, 6.94, 32.13], [2.07, 10.94, 32.13], [0.1, 13.15, 32.13], [2.69, 15.2, 30.48], [1.06, 12.09, 30.45], [-0.69, 8.94, 30.52], [1.19, 8.93, 30.53], [-0.57, 6.9, 30.49], [-0.76, 10.94, 30.5], [2.94, 13.14, 30.39], [-0.21, 15.19, 28.76], [-1.8, 11.94, 28.88], [2.06, 8.82, 28.87], [3.92, 8.94, 28.99], [2.37, 6.78, 28.89], [2.0, 10.93, 28.69], [0.0, 13.15, 28.74], [2.53, 15.3, 27.24], [0.94, 11.9, 27.07], [-0.84, 9.11, 27.4], [0.76, 8.25, 27.71], [4.29, 8.16, 26.02], [-0.88, 10.95, 27.29], [2.27, 13.4, 26.55], [0.93, 6.02, 43.33], [-0.34, 2.79, 43.47], [3.78, 0.13, 43.44], [5.61, 0.46, 43.59], [0.82, 15.92, 43.63], [3.45, 1.99, 43.71], [1.21, 4.17, 43.61], [4.09, 6.34, 42.05], [2.5, 3.22, 42.08], [0.77, 0.09, 41.99], [2.64, 0.08, 41.91], [-2.11, 15.71, 42.08], [0.73, 2.09, 41.76], [4.34, 4.3, 42.08], [1.27, 6.34, 40.32], [-0.34, 3.3, 40.32], [3.61, 0.15, 40.32], [5.49, 0.03, 40.34], [0.78, 15.71, 40.37], [3.54, 2.14, 40.36], [1.55, 4.37, 40.35], [4.16, 6.33, 38.71], [2.51, 3.22, 38.71], [0.74, 0.13, 38.71], [2.64, 0.12, 38.71], [-2.04, 15.76, 38.71], [0.65, 2.13, 38.71], [4.38, 4.33, 38.71], [1.3, 6.33, 37.06], [-0.34, 3.22, 37.06], [3.59, 0.13, 37.06], [5.5, 0.12, 37.06], [0.82, 15.76, 37.06], [3.5, 2.13, 37.06], [1.53, 4.33, 37.06], [4.16, 6.33, 35.42], [2.51, 3.22, 35.42], [0.74, 0.13, 35.42], [2.64, 0.12, 35.42], [-2.04, 15.76, 35.42], [0.65, 2.13, 35.42], [4.38, 4.33, 35.42], [1.3, 6.33, 33.78], [-0.34, 3.22, 33.78], [3.59, 0.13, 33.78], [5.5, 0.12, 33.78], [0.82, 15.76, 33.78], [3.5, 2.13, 33.78], [1.53, 4.33, 33.78], [4.16, 6.33, 32.13], [2.51, 3.22, 32.13], [0.74, 0.13, 32.13], [2.64, 0.12, 32.13], [-2.04, 15.76, 32.13], [0.65, 2.13, 32.13], [4.38, 4.33, 32.13], [1.32, 6.28, 30.53], [-0.33, 3.22, 30.55], [3.56, 0.13, 30.49], [5.45, 0.09, 30.52], [0.76, 15.72, 30.45], [3.51, 2.15, 30.46], [1.56, 4.35, 30.53], [4.09, 6.06, 29.14], [2.51, 3.27, 28.82], [0.65, 0.22, 28.86], [2.54, 0.14, 28.93], [-2.15, 15.83, 28.77], [0.76, 2.18, 29.07], [4.43, 4.2, 28.75], [1.4, 6.3, 27.22], [-0.12, 2.95, 27.27], [3.47, 0.15, 27.24], [5.21, 0.78, 27.45], [0.75, 15.96, 27.21], [2.54, 1.74, 26.77], [1.43, 4.37, 27.33]], "relaxed_positions_A": [[0.2, 12.91, 7.17], [2.0, 14.33, 6.69], [0.3, 15.64, 7.95], [-1.55, 12.04, 8.49], [2.78, 13.86, 8.71], [-1.7, 15.64, 9.43], [2.86, 17.47, 10.08], [1.43, 13.29, 10.47], [-0.02, 15.21, 11.31], [1.68, 17.02, 11.94], [2.85, 12.95, 12.57], [-1.43, 14.89, 13.41], [2.85, 16.58, 13.81], [1.18, 12.52, 14.44], [0.0, 14.34, 15.06], [1.43, 16.03, 15.47], [2.85, 12.09, 16.31], [-1.18, 13.91, 16.93], [2.85, 15.72, 17.56], [1.43, 11.78, 18.4], [0.0, 13.48, 18.8], [1.18, 15.29, 19.43], [0.0, 17.11, 20.05], [-1.52, 13.01, 20.38], [2.75, 14.93, 21.43], [-1.17, 16.66, 21.94], [-0.13, 12.6, 22.38], [1.3, 14.4, 23.44], [-0.08, 16.14, 23.87], [-1.53, 12.04, 24.37], [2.88, 13.74, 24.94], [-1.7, 15.63, 25.35], [0.2, 1.15, 7.17], [2.0, 2.58, 6.69], [0.3, 3.89, 7.95], [4.16, 0.29, 8.49], [2.78, 2.11, 8.71], [4.01, 3.88, 9.43], [2.86, 5.72, 10.08], [1.43, 1.53, 10.47], [-0.02, 3.45, 11.31], [1.68, 5.26, 11.94], [2.85, 1.2, 12.57], [4.28, 3.14, 13.41], [2.85, 4.83, 13.81], [1.18, 0.77, 14.44], [0.0, 2.58, 15.06], [1.43, 4.28, 15.47], [2.85, 0.34, 16.31], [4.53, 2.15, 16.93], [2.85, 3.97, 17.56], [1.43, 0.03, 18.4], [0.0, 1.72, 18.8], [1.18, 3.54, 19.43], [0.0, 5.35, 20.05], [4.28, 1.18, 20.48], [2.82, 3.12, 21.38], [4.59, 4.93, 22.0], [-0.05, 0.77, 22.63], [1.41, 2.76, 23.52], [0.08, 4.55, 23.87], [3.99, 0.29, 24.52], [2.88, 2.17, 25.11], [4.25, 3.97, 25.43], [3.05, 7.03, 7.17], [-0.85, 8.45, 6.69], [3.15, 9.77, 7.95], [1.3, 6.16, 8.49], [-0.08, 7.99, 8.71], [1.15, 9.76, 9.43], [0.0, 11.6, 10.08], [4.29, 7.41, 10.47], [2.83, 9.33, 11.31], [-1.18, 11.14, 11.94], [0.0, 7.08, 12.57], [1.43, 9.01, 13.41], [0.0, 10.71, 13.81], [4.03, 6.64, 14.44], [2.85, 8.46, 15.06], [-1.43, 10.15, 15.47], [0.0, 6.21, 16.31], [1.68, 8.03, 16.93], [0.0, 9.85, 17.56], [4.28, 5.91, 18.4], [2.85, 7.6, 18.8], [4.03, 9.42, 19.43], [2.85, 11.23, 20.05], [1.5, 6.96, 20.5], [0.2, 9.01, 21.08], [1.65, 10.88, 21.87], [2.74, 6.62, 22.75], [4.23, 8.67, 22.98], [2.9, 10.36, 23.67], [1.14, 6.4, 24.72], [-0.25, 8.26, 24.78], [1.35, 9.94, 25.25], [2.36, 14.84, 43.32], [1.08, 11.61, 43.46], [-0.5, 8.95, 43.43], [1.32, 9.28, 43.57], [-0.61, 7.11, 43.62], [-0.83, 10.81, 43.7], [2.63, 12.99, 43.6], [-0.2, 15.16, 42.04], [-1.78, 12.04, 42.07], [2.19, 8.91, 41.98], [4.06, 8.9, 41.9], [2.16, 6.9, 42.07], [2.15, 10.91, 41.75], [0.05, 13.12, 42.07], [2.7, 15.16, 40.31], [1.09, 12.12, 40.31], [-0.68, 8.97, 40.3], [1.21, 8.85, 40.33], [-0.65, 6.9, 40.36], [-0.75, 10.96, 40.35], [2.97, 13.19, 40.34], [-0.13, 15.15, 38.7], [-1.77, 12.04, 38.69], [2.16, 8.95, 38.69], [4.06, 8.94, 38.69], [2.24, 6.94, 38.69], [2.07, 10.95, 38.69], [0.1, 13.15, 38.69], [2.73, 15.15, 37.05], [1.08, 12.04, 37.05], [-0.69, 8.95, 37.05], [1.21, 8.94, 37.05], [-0.61, 6.94, 37.05], [-0.78, 10.95, 37.05], [2.95, 13.15, 37.05], [-0.13, 15.15, 35.41], [-1.77, 12.04, 35.41], [2.16, 8.95, 35.41], [4.06, 8.94, 35.41], [2.24, 6.94, 35.41], [2.07, 10.95, 35.41], [0.1, 13.15, 35.41], [2.73, 15.15, 33.76], [1.08, 12.04, 33.76], [-0.69, 8.95, 33.76], [1.21, 8.94, 33.76], [-0.61, 6.94, 33.76], [-0.78, 10.95, 33.76], [2.95, 13.15, 33.76], [-0.13, 15.15, 32.12], [-1.77, 12.04, 32.12], [2.16, 8.95, 32.12], [4.06, 8.94, 32.12], [2.24, 6.94, 32.12], [2.07, 10.95, 32.12], [0.1, 13.15, 32.12], [2.68, 15.19, 30.47], [1.05, 12.09, 30.42], [-0.7, 8.94, 30.5], [1.18, 8.94, 30.53], [-0.57, 6.91, 30.48], [-0.78, 10.95, 30.49], [2.93, 13.14, 30.39], [-0.21, 15.18, 28.75], [-1.81, 11.97, 28.85], [2.05, 8.83, 28.86], [3.9, 8.94, 28.99], [2.39, 6.77, 28.88], [1.98, 10.94, 28.69], [-0.01, 13.16, 28.73], [2.55, 15.31, 27.23], [0.93, 11.9, 27.04], [-0.85, 9.1, 27.39], [0.74, 8.24, 27.74], [4.29, 8.11, 26.03], [-0.88, 10.93, 27.3], [2.3, 13.38, 26.59], [0.93, 6.02, 43.32], [-0.35, 2.79, 43.46], [3.78, 0.13, 43.43], [5.61, 0.47, 43.57], [0.82, 15.92, 43.62], [3.45, 1.99, 43.7], [1.2, 4.17, 43.6], [4.08, 6.34, 42.04], [2.5, 3.22, 42.07], [0.76, 0.09, 41.98], [2.63, 0.08, 41.9], [-2.12, 15.71, 42.07], [0.73, 2.1, 41.75], [4.34, 4.3, 42.07], [1.27, 6.34, 40.31], [-0.34, 3.3, 40.31], [3.6, 0.15, 40.3], [5.49, 0.03, 40.33], [0.77, 15.72, 40.36], [3.54, 2.14, 40.35], [1.55, 4.37, 40.34], [4.15, 6.34, 38.7], [2.51, 3.23, 38.69], [0.74, 0.14, 38.69], [2.64, 0.13, 38.69], [-2.04, 15.76, 38.69], [0.64, 2.13, 38.69], [4.38, 4.34, 38.69], [1.3, 6.34, 37.05], [-0.34, 3.23, 37.05], [3.59, 0.14, 37.05], [5.49, 0.13, 37.05], [0.81, 15.76, 37.05], [3.5, 2.13, 37.05], [1.52, 4.34, 37.05], [4.15, 6.34, 35.41], [2.51, 3.23, 35.41], [0.74, 0.14, 35.41], [2.64, 0.13, 35.41], [-2.04, 15.76, 35.41], [0.64, 2.13, 35.41], [4.38, 4.34, 35.41], [1.3, 6.34, 33.76], [-0.34, 3.23, 33.76], [3.59, 0.14, 33.76], [5.49, 0.13, 33.76], [0.81, 15.76, 33.76], [3.5, 2.13, 33.76], [1.52, 4.34, 33.76], [4.15, 6.34, 32.12], [2.51, 3.23, 32.12], [0.74, 0.14, 32.12], [2.64, 0.13, 32.12], [-2.04, 15.76, 32.12], [0.64, 2.13, 32.12], [4.38, 4.34, 32.12], [1.32, 6.28, 30.5], [-0.33, 3.23, 30.53], [3.56, 0.13, 30.47], [5.45, 0.09, 30.52], [0.76, 15.73, 30.45], [3.51, 2.15, 30.46], [1.56, 4.35, 30.54], [4.11, 6.06, 29.11], [2.52, 3.28, 28.81], [0.66, 0.23, 28.85], [2.54, 0.15, 28.92], [-2.14, 15.83, 28.78], [0.77, 2.18, 29.07], [4.43, 4.2, 28.76], [1.42, 6.31, 27.19], [-0.1, 2.95, 27.26], [3.47, 0.16, 27.21], [5.2, 0.79, 27.47], [0.78, 15.97, 27.24], [2.53, 1.76, 26.78], [1.42, 4.39, 27.37]], "largest_force_eV_per_A": 0.037}, "notes_on_the_results": {"warnings": ["The joined cell has rearranged, moving an atom of O in InGaZnO₄ by 1.8 Å, and another search could end elsewhere.", "The crystals have begun to react or mix, and the values include that. These atoms have lost at least half of their shortest bonds to their own crystal, and are bonded to the other: 1 O of InGaZnO₄ (from Zn to Al)."]}, "run_times": ["structure search with the learned potential PET-MAD and D3 (250 atoms): 920 s on 16 vCPUs (AMD EPYC).", "r²SCAN+rVV10 potentials and edges of a bulk crystal in our DFT code, 2 runs (7 to 8 atoms): 5 to 7 s each on 16 vCPUs (AMD EPYC).", "HSE06 band edges of a bulk crystal in our DFT code, 2 runs (7 to 8 atoms): 9 to 10 s each on 16 vCPUs (AMD EPYC).", "r²SCAN+rVV10 relaxation of a slab in our DFT code, 5 runs (96 to 250 atoms): 149 to 2,602 s each on 16 vCPUs (AMD EPYC, Intel Xeon).", "r²SCAN+rVV10 single point of a slab in our DFT code, 5 runs (96 to 250 atoms): 84 to 615 s each on 16 vCPUs (AMD EPYC, Intel Xeon)."]}